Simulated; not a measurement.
{"material": "amorphous Si₅₈Y₃₅Al₇ oxynitride with 30% N", "family": "silicate, aluminate and oxynitride glasses", "design": {"Al": 7, "Mg": 0, "Sr": 0, "La": 0, "Y": 35, "Sc": 0, "Ta": 0, "Ti": 0, "nitrogen": 30}, "nominal_atomic_percent": {"Si": 22.69, "Y": 13.69, "Al": 2.74, "O": 42.62, "N": 18.27}, "method": "One small cell of this glass, which a learned potential quenched from the melt. r²SCAN in the DFT code relaxed the atoms without spin, in a cell whose volume the potential had set, and HSE06 was run on the result. A gap lies between a cell's highest filled and lowest empty levels at Γ, so tail and defect states count. The formation energy is from the elements' crystals and O₂ and N₂ molecules, with no correction. The quench is many orders of magnitude faster than any real melt's, and the glass has no hydrogen or pores, so a deposited film may be denser or lighter. This composition may crystallise, unmix or lose nitrogen when it is really melted.", "check_against_measurements": "None of these values has been checked against measurements.", "atoms_in_the_cell": {"Al": 2, "N": 15, "O": 35, "Si": 19, "Y": 11}, "shows_crystalline_order": false, "formation_energy_ev_per_atom": -2.64, "r2scan_gap_ev": 3.464, "hse06_gap_ev": 4.352, "relaxation": {"converged": true, "steps": 7, "energy_change_ev": -0.111, "largest_force_left_ev_per_angstrom": 0.055}, "structure_from_the_learned_potential": {"cubic_cell_side_angstrom": 10.194, "positions_angstrom": {"Al": [[5.227, 1.87, 3.261], [0.372, 10.19, 7.757]], "N": [[4.838, 3.527, 2.431], [0.607, 4.28, 8.655], [5.222, 2.39, 10.084], [7.348, 7.883, 7.983], [1.966, 2.358, 4.061], [4.662, 2.111, 5.05], [4.525, 8.614, 7.329], [6.344, 5.681, 1.181], [9.464, 7.326, 5.252], [2.555, 2.75, 1.12], [9.917, 3.004, 6.138], [5.527, 5.815, 8.718], [3.639, 0.743, 3.021], [4.292, 1.123, 7.705], [6.38, 10.192, 9.151]], "O": [[8.139, 7.55, 0.229], [2.077, 6.571, 8.505], [0.757, 9.197, 3.763], [9.611, 9.274, 8.894], [5.518, 5.681, 3.781], [2.029, 9.583, 7.903], [8.436, 9.535, 4.189], [1.781, 8.733, 1.521], [8.498, 2.227, 1.031], [9.683, 6.693, 8.448], [2.85, 0.087, 5.655], [7.446, 3.948, 2.988], [7.727, 5.148, 7.394], [6.422, 8.324, 2.151], [0.531, 1.668, 8.363], [6.806, 2.171, 6.9], [9.312, 9.459, 1.56], [9.397, 2.453, 3.688], [3.798, 10.137, 10.116], [3.914, 4.772, 0.155], [0.791, 6.283, 0.532], [9.902, 4.166, 1.819], [8.333, 6.702, 2.745], [4.223, 7.328, 0.576], [9.945, 10.069, 6.127], [0.964, 0.969, 1.895], [0.762, 4.71, 4.404], [6.767, 1.141, 3.111], [3.504, 6.19, 6.067], [6.748, 9.76, 6.246], [5.006, 3.705, 7.247], [2.616, 6.473, 3.125], [2.292, 3.307, 6.836], [4.71, 8.194, 4.607], [6.02, 6.7, 6.168]], "Si": [[0.564, 9.586, 2.172], [3.443, 9.96, 7.141], [7.332, 7.075, 1.543], [3.217, 1.282, 4.647], [0.811, 3.041, 7.443], [4.537, 7.45, 6.034], [0.476, 3.096, 4.614], [4.902, 0.858, 9.369], [5.039, 6.013, 0.106], [6.058, 4.729, 2.611], [5.159, 2.201, 6.662], [8.719, 7.946, 8.96], [4.132, 3.267, 0.86], [2.342, 1.717, 2.409], [6.67, 6.371, 7.642], [8.719, 3.187, 2.347], [9.782, 8.925, 4.919], [0.746, 5.889, 9.193], [6.284, 9.242, 7.72]], "Y": [[2.593, 8.378, 9.72], [3.388, 4.866, 4.217], [7.41, 0.126, 1.218], [0.483, 2.712, 0.239], [6.699, 3.559, 8.656], [9.651, 5.519, 6.361], [3.8, 8.287, 2.624], [7.996, 1.18, 5.287], [7.102, 7.807, 4.419], [3.363, 4.872, 7.937], [0.396, 6.207, 2.678]]}}, "structure_relaxed_by_dft": {"cubic_cell_side_angstrom": 10.194, "positions_angstrom": {"Al": [[5.226, 1.889, 3.268], [0.389, 10.175, 7.734]], "N": [[4.849, 3.538, 2.422], [0.543, 4.257, 8.7], [5.236, 2.39, 10.076], [7.367, 7.898, 7.942], [1.944, 2.353, 4.06], [4.64, 2.159, 5.04], [4.53, 8.616, 7.323], [6.348, 5.689, 1.176], [9.477, 7.278, 5.211], [2.561, 2.753, 1.119], [9.921, 2.987, 6.159], [5.549, 5.816, 8.703], [3.651, 0.769, 3.023], [4.31, 1.119, 7.685], [6.389, 10.194, 9.146]], "O": [[8.074, 7.662, 0.23], [2.008, 6.544, 8.541], [0.763, 9.114, 3.747], [9.641, 9.267, 8.888], [5.524, 5.682, 3.783], [2.041, 9.571, 7.887], [8.449, 9.51, 4.168], [1.808, 8.735, 1.521], [8.517, 2.205, 1.079], [9.637, 6.675, 8.5], [2.854, 0.103, 5.646], [7.459, 3.967, 2.995], [7.727, 5.165, 7.356], [6.397, 8.324, 2.167], [0.57, 1.646, 8.367], [6.796, 2.169, 6.864], [9.341, 9.467, 1.569], [9.401, 2.449, 3.702], [3.793, 10.149, 10.084], [3.933, 4.768, 0.138], [0.731, 6.293, 0.584], [9.908, 4.16, 1.847], [8.325, 6.711, 2.722], [4.232, 7.324, 0.543], [9.961, 10.027, 6.106], [0.971, 0.972, 1.929], [0.742, 4.71, 4.428], [6.77, 1.156, 3.138], [3.483, 6.203, 6.059], [6.745, 9.752, 6.212], [4.993, 3.694, 7.269], [2.629, 6.426, 3.104], [2.282, 3.348, 6.873], [4.692, 8.196, 4.599], [6.009, 6.711, 6.151]], "Si": [[0.591, 9.583, 2.177], [3.451, 9.966, 7.132], [7.318, 7.095, 1.537], [3.215, 1.303, 4.642], [0.808, 3.034, 7.468], [4.527, 7.455, 6.023], [0.466, 3.096, 4.632], [4.914, 0.866, 9.352], [5.05, 6.007, 0.092], [6.068, 4.735, 2.608], [5.151, 2.207, 6.643], [8.703, 7.961, 8.958], [4.146, 3.268, 0.852], [2.348, 1.723, 2.415], [6.681, 6.391, 7.613], [8.726, 3.186, 2.374], [9.777, 8.886, 4.9], [0.694, 5.873, 9.257], [6.295, 9.264, 7.703]], "Y": [[2.601, 8.387, 9.709], [3.411, 4.835, 4.215], [7.427, 0.128, 1.237], [0.486, 2.71, 0.272], [6.696, 3.57, 8.612], [9.692, 5.527, 6.403], [3.811, 8.229, 2.615], [7.98, 1.159, 5.255], [7.09, 7.818, 4.409], [3.365, 4.907, 7.948], [0.385, 6.211, 2.749]]}}, "run_times": ["a learned potential's quench at 7 K/ps in LAMMPS, 4 melts to a run, 4 runs (399 to 401 atoms): 5,465 to 5,911 s each on 4 vCPUs (AMD EPYC).", "a learned potential's quench of 6 small cells in LAMMPS (82 atoms): 222 s on 4 vCPUs (AMD EPYC).", "r²SCAN relaxation, 6 runs (79 to 82 atoms): 23 to 107 s each on 16 vCPUs (AMD EPYC, Intel Xeon).", "r²SCAN single point, 6 runs (79 to 82 atoms): 6 to 11 s each on 16 vCPUs (AMD EPYC).", "HSE06 single point, 6 runs (79 to 82 atoms): 14 to 26 s each on 16 vCPUs (AMD EPYC, Intel Xeon)."]}